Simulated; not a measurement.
{"property": "nucleation of a metal on a surface: a small cluster, flat against heaped", "metal": "Al", "atoms": 5, "substrate": "bare TiN(111), ending in Ti", "series": ["Al clusters on bare TiN(111), ending in Ti, by the number of atoms", "Clusters of 5 atoms on bare TiN(111), ending in Ti, by the metal", "Clusters of 5 Al atoms, by the substrate"], "slab": "The slab was cut from the bulk crystal, with 7 atomic layers, of which 4 are Ti. The lowest 3 are held at the bulk's places. A held layer of O covers its back. Its cell has 96 atoms. This slab's lowest state is magnetic in r²SCAN+rVV10, and more weakly so in RPBE, which wasn't checked against a measurement.", "method": "Plane-wave PAW DFT, with a dipole correction, a 3×3 k-mesh and 0.15 eV of Gaussian smearing, from which the energies are extrapolated to none. PBEsol (cutoff 510 eV) chose the structures. r²SCAN+rVV10 (570 eV) and RPBE (510 eV) relaxed those again wherever they give a value, with no wider search. All are on r²SCAN+rVV10's lattice. In the DFT code each final energy had a search for lower electronic states with collinear spins, which doesn't try every magnetic order. There is no spin–orbit, zero-point or thermal term, and no vibrations were calculated. The free atom is in each method's lowest state, which needn't be the real atom's.", "search": "The learned potentials PET-MAD-S v1.6.0 and PET-OMat-S v1.0.0 (with D3) and a third one relaxed 486 random, grown and altered starts, and any that split or came within 4.3 Å of its periodic image was dropped. PBEsol at 450 eV on a 2×2 k-mesh shifted off Γ began to relax 17 of their low structures, and went on with 5, of which 3 had the full settings. A potential also chose some of the relaxations' steps, but every structure here ends on DFT's own forces (at most 0.06 eV/Å, or 0.08 in the other relaxed methods).", "definitions": "A cluster is heaped if an atom sits on top of others, or stands over 1.2 Å above one and clearly further from the slab, so an upright one counts. Any other is called flat, and can be tilted, puckered or even three-dimensional. Either may be a saddle. One under which a bond of the slab has parted counts apart, as reacted. Reactions, alloying and defects weren't searched for. But for their difference, the energies are of the lower of flat and heaped, and a positive binding is a gain.", "known_errors": "This method missed our own marks against measurements. In r²SCAN+rVV10, dimers' binding on metals had a median error of 47% (0.09 eV; always guessing the measured median gives 34%), too strong in 6 of 14, with the right sign in 10 of 11 changes over 0.1 eV. Lone atoms' binding, nearly all on metals, had a median error of 26% (0.53 eV; always guessing the measured median gives 15%), too strong in 21 of 26, with the right sign in 48 of 62 changes over 0.1 eV. Whether the flat cluster of six is the lower gave the observed wetting in 50 of 59 pairs, and wrongly said 'wets' in 9 and 'does not wet' in 0, while guessing that metals alone are wetted gets 50. No nitride, silica or passivated face was among these. A search of twice the effort from another seed, on 25 random pairs of this sort, ended over 0.1 eV lower for 8 of 129 structures and as much higher for 1 (by at most 1.2 eV, or 11% of that one's binding against free atoms). It found 6 forms that the first hadn't, and missed 3. With a denser mesh (and a metal one layer thicker) or a wider sheet, the binding per atom of 12 clusters of four against free atoms moved by at most 0.09 eV (2%). Heaped less flat moved by at most 0.11 eV (10% of its mean size), but for one case whose new search missed the lowest heap, by 2.0 eV.", "doubts": ["Some of these results are doubtful; see the notes after them."], "energies_eV": {"heaped less flat, for the whole cluster (positive if flat is lower)": {"PBEsol": 1.38, "r²SCAN+rVV10": 1.39, "RPBE": 1.17}, "binding per atom, against lone adatoms": {"PBEsol": 0.57, "r²SCAN+rVV10": 0.56, "RPBE": 0.51}, "binding of the last atom, against a lone adatom": {"PBEsol": 1.01, "r²SCAN+rVV10": 1.01, "RPBE": 0.94}, "energy per atom over the bulk metal": {"PBEsol": -0.62, "r²SCAN+rVV10": -0.63, "RPBE": -0.58}, "binding per atom, against free atoms": {"PBEsol": 4.43, "r²SCAN+rVV10": 4.37, "RPBE": 3.74}, "binding against two clusters, of 3 and 2 atoms": {"PBEsol": 1.13, "r²SCAN+rVV10": 1.15, "RPBE": 1.04}}, "agreement_on_the_sign": {"heaped less flat, for the whole cluster (positive if flat is lower)": "all 3 methods agree", "binding per atom, against lone adatoms": "all 3 methods agree"}, "structures_in_PBEsol": {"surface_cell_ang": [[10.35, 0.0], [-5.17, 8.96]], "flat": {"shape": "planar", "raised_atoms": 0, "distances_between_neighbours_ang": [2.64, 2.64, 2.74, 2.74, 2.78, 2.78, 2.8], "each_atom's_nearest_in_the_slab_ang": ["Ti 2.76, Ti 2.76, Ti 2.86", "Ti 2.70, Ti 2.72, Ti 2.90", "Ti 2.65, Ti 2.71, Ti 2.88", "Ti 2.65, Ti 2.71, Ti 2.88", "Ti 2.70, Ti 2.72, Ti 2.90"], "heights_over_the_clean_slab's_highest_atom_but_H_ang": [2.18, 2.15, 2.13, 2.13, 2.15], "largest_move_of_a_slab_atom_but_H_ang": 0.07, "bader_charge_e": -1.99, "atoms'_Hirshfeld_moments_muB": [0.0, 0.0, 0.0, 0.0, 0.0], "moment_of_the_cell_muB": 0.0, "work_function_eV": 4.27, "binding_within_the_cluster_lifted_off_and_frozen_eV": 9.35, "binding_of_that_frozen_cluster_to_the_slab_eV": 12.79, "distance_to_its_periodic_image_ang": 5.6, "atoms_from_its_middle_ang": ["Al 1.01 0.00 0.04", "Al -1.39 1.40 0.00", "Al 0.88 2.73 -0.02", "Al 0.88 -2.73 -0.02", "Al -1.39 -1.40 0.00"], "nearest_slab_atoms_ang": ["Ti 1.82 -1.48 -2.15", "Ti 1.82 1.48 -2.15", "Ti -0.76 0.00 -2.21", "Ti -0.79 -2.98 -2.13", "Ti -0.79 2.98 -2.13", "Ti 1.79 4.47 -2.13", "Ti 1.79 -4.47 -2.12", "Ti -3.35 -1.48 -2.14", "Ti -3.35 1.48 -2.14"]}, "heaped": {"shape": "three-dimensional", "raised_atoms": 1, "distances_between_neighbours_ang": [2.58, 2.58, 2.61, 2.68, 2.7, 2.72, 2.88, 2.9], "each_atom's_nearest_in_the_slab_ang": ["Ti 2.60, Ti 2.82, Ti 2.89", "Ti 2.67, Ti 2.67", "Ti 2.60, Ti 2.85, Ti 2.86", "Ti 3.87", "Ti 2.65, Ti 2.85, Ti 2.90"], "heights_over_the_clean_slab's_highest_atom_but_H_ang": [2.12, 2.16, 2.12, 3.89, 2.23], "largest_move_of_a_slab_atom_but_H_ang": 0.1, "bader_charge_e": -1.57, "atoms'_Hirshfeld_moments_muB": [0.0, 0.0, 0.0, 0.0, 0.0], "moment_of_the_cell_muB": 0.8, "work_function_eV": 4.39, "binding_within_the_cluster_lifted_off_and_frozen_eV": 9.6, "binding_of_that_frozen_cluster_to_the_slab_eV": 11.16, "distance_to_its_periodic_image_ang": 6.2, "atoms_from_its_middle_ang": ["Al 1.67 0.83 -0.38", "Al 0.99 -1.76 -0.35", "Al -1.60 -0.99 -0.38", "Al -0.05 0.07 1.38", "Al -1.02 1.85 -0.27"], "nearest_slab_atoms_ang": ["Ti -2.96 -0.90 -2.59", "Ti 2.22 2.10 -2.59", "Ti -0.31 0.51 -2.45", "Ti -0.38 -2.40 -2.54", "Ti 2.23 -0.89 -2.54", "Ti -0.34 3.53 -2.47", "Ti -2.91 2.04 -2.46", "Ti 2.22 -3.88 -2.44"]}}, "lone_adatom": {"binding_against_the_free_atom_eV": {"PBEsol": 3.86, "r²SCAN+rVV10": 3.81, "RPBE": 3.23}, "in_PBEsol": {"each_atom's_nearest_in_the_slab_ang": ["Ti 2.64, Ti 2.65, Ti 2.65"], "heights_over_the_clean_slab's_highest_atom_but_H_ang": [2.01], "largest_move_of_a_slab_atom_but_H_ang": 0.04, "bader_charge_e": -0.49, "atoms'_Hirshfeld_moments_muB": [0.0], "moment_of_the_cell_muB": 5.2, "work_function_eV": 4.43}}, "free_atom's_unpaired_electrons": {"PBEsol": 1.0, "r²SCAN+rVV10": 1.0, "RPBE": 1.0}, "bulk_metal_cohesive_energy_eV": {"PBEsol": 3.81, "r²SCAN+rVV10": 3.74, "RPBE": 3.16}, "clean_slab_in_PBEsol": {"work_function_eV": 4.6}, "other_runs": "Those of the lone adatom, the clean slab and the other references are in this pair's record of two atoms, and each smaller cluster's in its own.", "notes_on_the_results": {"doubts": ["Under the flat cluster, the slab's own moment changed by -7 μB in PBEsol.", "With 4 and 5 Al a learned potential gave a lower structure that came too near its periodic image, such as an endless chain, so a larger cell may hold a lower and longer shape.", "The program questioned the state or energy of the lone adatom in RPBE (unconfirmed_state) and the heaped cluster of 4 in PBEsol (unconfirmed_state).", "The clean slab is magnetic in PBEsol, r²SCAN+rVV10 and RPBE, which may be an artefact, and the energies there include whatever of that magnetism the metal quenches."]}, "run_times": ["relaxations with a learned potential, and not DFT, 5 runs (101 atoms): 1 to 18 s each on one shared H100.", "search for a cluster's structures on the learned potential PET-MAD-S v1.6.0 (101 atoms): 536 s on 8 vCPUs (AMD EPYC).", "search for a cluster's structures on the learned potential PET-OMat-S v1.0.0 (101 atoms): 432 s on 8 vCPUs (Intel Xeon).", "PBEsol points of a first look at a cluster, in the DFT code, 6 runs (101 atoms): 110 to 137 s each on 16 vCPUs (AMD EPYC).", "PBEsol points of a first look at a cluster (first steps chosen on PET-MAD-S v1.6.0, corrected to them), in the DFT code, 4 runs (101 atoms): 116 to 160 s each on 16 vCPUs (AMD EPYC).", "PBEsol points of a first look at a cluster (first steps chosen on PET-OMat-S v1.0.0, corrected to them), in the DFT code, 7 runs (101 atoms): 149 to 180 s each on 16 vCPUs (AMD EPYC).", "PBEsol points that relax a cluster (first steps chosen on PET-OMat-S v1.0.0, corrected to them), in the DFT code, 3 runs (101 atoms): 176 to 656 s each on 16 vCPUs (AMD EPYC).", "PBEsol points that relax a cluster, with the search for lower states (first steps chosen on PET-MAD-S v1.6.0, corrected to them), in the DFT code, 2 runs (101 atoms): 394 to 690 s each on 32 vCPUs (AMD EPYC).", "PBEsol points that relax a cluster, with the search for lower states (first steps chosen on PET-OMat-S v1.0.0, corrected to them), in the DFT code (101 atoms): 760 s on 32 vCPUs (Intel Xeon).", "r²SCAN+rVV10 points that relax a cluster, with the search for lower states (first steps chosen on PET-MAD-S v1.6.0, corrected to them), in the DFT code (101 atoms): 1,373 s on 32 vCPUs (Intel Xeon).", "RPBE points that relax a cluster, with the search for lower states (first steps chosen on PET-MAD-S v1.6.0, corrected to them), in the DFT code (101 atoms): 451 s on 32 vCPUs (AMD EPYC).", "PBEsol single points of a cluster lifted off its slab, with the search for lower states, in the DFT code, 2 runs (5 atoms): 35 to 45 s each on 8 vCPUs (AMD EPYC).", "r²SCAN+rVV10 points that relax a cluster, with the search for lower states (first steps chosen on PET-OMat-S v1.0.0, corrected to them), in the DFT code (101 atoms): 850 s on 32 vCPUs (Intel Xeon).", "RPBE points that relax a cluster, with the search for lower states (first steps chosen on PET-OMat-S v1.0.0, corrected to them), in the DFT code (101 atoms): 353 s on 32 vCPUs (AMD EPYC)."]}